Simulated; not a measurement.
{"material": "amorphous Si₉₀Y₁₀ oxynitride with 17% N", "family": "silicate, aluminate and oxynitride glasses", "design": {"Al": 0, "Mg": 0, "Sr": 0, "La": 0, "Y": 10, "Sc": 0, "Ta": 0, "Ti": 0, "nitrogen": 17}, "nominal_atomic_percent": {"Si": 32.17, "Y": 3.58, "O": 53.33, "N": 10.92}, "method": "One small cell of this glass, which a learned potential quenched from the melt. r²SCAN in the DFT code relaxed the atoms without spin, in a cell whose volume the potential had set, and HSE06 was run on the result. A gap lies between a cell's highest filled and lowest empty levels at Γ, so tail and defect states count. The formation energy is from the elements' crystals and O₂ and N₂ molecules, with no correction. The quench is many orders of magnitude faster than any real melt's, and the glass has no hydrogen or pores, so a deposited film may be denser or lighter. This composition may crystallise, unmix or lose nitrogen when it is really melted.", "check_against_measurements": "None of these values has been checked against measurements.", "atoms_in_the_cell": {"N": 9, "O": 43, "Si": 26, "Y": 3}, "shows_crystalline_order": false, "formation_energy_ev_per_atom": -2.62, "r2scan_gap_ev": 4.584, "hse06_gap_ev": 5.584, "relaxation": {"converged": true, "steps": 7, "energy_change_ev": -0.094, "largest_force_left_ev_per_angstrom": 0.038}, "structure_from_the_learned_potential": {"cubic_cell_side_angstrom": 10.406, "positions_angstrom": {"N": [[4.395, 7.162, 1.32], [6.075, 9.488, 0.558], [7.382, 5.065, 5.559], [4.016, 9.042, 2.866], [9.228, 7.005, 4.294], [7.945, 5.42, 2.811], [1.181, 2.036, 7.661], [10.01, 5.618, 9.784], [5.374, 8.663, 8.068]], "O": [[7.163, 0.5, 2.687], [5.045, 4.569, 5.362], [8.771, 10.055, 0.759], [9.073, 1.124, 7.292], [0.258, 4.235, 1.649], [4.555, 6.543, 6.629], [2.583, 0.449, 4.524], [8.569, 9.502, 8.643], [5.661, 0.798, 8.723], [6.72, 2.404, 4.708], [3.298, 4.755, 0.415], [4.755, 9.596, 5.421], [7.114, 10.085, 6.468], [7.616, 8.291, 2.355], [9.515, 6.592, 6.961], [0.413, 0.397, 9.689], [6.335, 3.032, 7.235], [2.218, 3.694, 5.735], [3.801, 6.703, 9.146], [6.396, 6.031, 8.451], [2.872, 6.583, 3.624], [9.556, 9.125, 6.155], [8.786, 2.82, 2.681], [0.033, 8.328, 9.931], [9.453, 3.6, 6.837], [0.516, 9.927, 3.382], [5.404, 6.697, 3.934], [6.32, 3.064, 2.243], [2.765, 4.161, 8.241], [1.811, 6.889, 0.679], [2.319, 2.344, 10.094], [4.805, 3.1, 9.438], [0.156, 1.465, 5.287], [3.827, 9.543, 10.224], [1.006, 2.201, 3.091], [1.143, 7.425, 5.443], [6.591, 7.62, 5.889], [8.164, 4.044, 0.478], [10.039, 4.373, 4.265], [3.9, 2.055, 7.166], [10.149, 2.864, 9.829], [4.81, 1.16, 3.473], [9.926, 7.152, 1.747]], "Si": [[7.422, 9.734, 1.582], [1.048, 0.872, 4.075], [9.81, 4.21, 0.238], [6.367, 3.637, 5.693], [0.931, 1.881, 9.337], [5.858, 6.174, 5.441], [9.938, 7.578, 5.805], [5.919, 9.008, 6.437], [10.147, 2.174, 6.699], [5.297, 9.77, 9.397], [4.045, 10.28, 4.106], [4.223, 7.269, 3.024], [2.506, 2.939, 7.108], [3.326, 6.371, 0.261], [10.298, 3.357, 2.981], [0.218, 6.901, 0.213], [7.706, 3.901, 2.03], [8.592, 10.027, 7.101], [9.643, 9.708, 9.847], [8.682, 5.32, 4.43], [4.552, 8.906, 1.171], [3.289, 3.603, 9.707], [5.212, 2.232, 8.125], [6.294, 1.761, 3.257], [5.114, 6.94, 8.185], [8.548, 7.036, 2.693]], "Y": [[8.415, 5.151, 7.968], [2.677, 5.729, 5.68], [1.117, 7.939, 3.251]]}}, "structure_relaxed_by_dft": {"cubic_cell_side_angstrom": 10.406, "positions_angstrom": {"N": [[4.373, 7.157, 1.351], [6.065, 9.501, 0.567], [7.396, 5.062, 5.566], [4.078, 9.045, 2.894], [9.194, 6.999, 4.286], [7.948, 5.389, 2.807], [1.184, 2.05, 7.643], [10.011, 5.603, 9.771], [5.38, 8.651, 8.085]], "O": [[7.191, 0.485, 2.687], [5.066, 4.553, 5.43], [8.788, 10.03, 0.758], [9.066, 1.148, 7.271], [0.246, 4.239, 1.657], [4.52, 6.558, 6.631], [2.614, 0.484, 4.518], [8.595, 9.507, 8.622], [5.607, 0.795, 8.742], [6.759, 2.404, 4.699], [3.267, 4.755, 0.413], [4.76, 9.609, 5.444], [7.089, 10.098, 6.489], [7.593, 8.276, 2.348], [9.465, 6.633, 6.975], [0.427, 0.396, 9.676], [6.372, 2.989, 7.234], [2.218, 3.722, 5.732], [3.798, 6.713, 9.166], [6.379, 6.02, 8.423], [2.851, 6.635, 3.668], [9.525, 9.151, 6.124], [8.794, 2.82, 2.699], [0.039, 8.319, 9.904], [9.478, 3.616, 6.823], [0.554, 9.927, 3.382], [5.396, 6.644, 3.957], [6.334, 3.031, 2.216], [2.765, 4.172, 8.227], [1.796, 6.894, 0.679], [2.35, 2.333, 10.052], [4.827, 3.139, 9.42], [0.166, 1.479, 5.262], [3.816, 9.491, 10.233], [1.017, 2.193, 3.065], [1.074, 7.438, 5.45], [6.582, 7.617, 5.902], [8.182, 4.031, 0.465], [10.052, 4.385, 4.256], [3.908, 2.086, 7.156], [10.179, 2.862, 9.828], [4.846, 1.169, 3.491], [9.89, 7.145, 1.723]], "Si": [[7.429, 9.72, 1.57], [1.078, 0.881, 4.067], [9.832, 4.201, 0.237], [6.392, 3.621, 5.704], [0.95, 1.877, 9.318], [5.86, 6.153, 5.474], [9.877, 7.601, 5.81], [5.911, 9.001, 6.454], [10.156, 2.184, 6.678], [5.272, 9.76, 9.407], [4.075, 10.299, 4.126], [4.221, 7.267, 3.064], [2.511, 2.955, 7.094], [3.317, 6.373, 0.274], [10.308, 3.353, 2.987], [0.205, 6.894, 0.191], [7.717, 3.87, 2.008], [8.584, 10.052, 7.091], [9.656, 9.711, 9.832], [8.685, 5.312, 4.425], [4.55, 8.901, 1.195], [3.299, 3.614, 9.687], [5.21, 2.236, 8.121], [6.331, 1.753, 3.255], [5.098, 6.929, 8.186], [8.523, 7.011, 2.679]], "Y": [[8.41, 5.154, 7.964], [2.623, 5.764, 5.73], [1.051, 7.909, 3.253]]}}, "run_times": ["a learned potential's quench at 7 K/ps in LAMMPS, 4 melts to a run, 4 runs (400 atoms): 3,364 to 4,184 s each on 4 vCPUs (AMD EPYC).", "a learned potential's quench of 6 small cells in LAMMPS (81 atoms): 260 s on 4 vCPUs (AMD EPYC).", "r²SCAN relaxation, 6 runs (79 to 81 atoms): 20 to 115 s each on 16 vCPUs (AMD EPYC, Intel Xeon).", "r²SCAN single point, 6 runs (79 to 81 atoms): 6 to 20 s each on 16 vCPUs (AMD EPYC, Intel Xeon).", "HSE06 single point, 6 runs (79 to 81 atoms): 10 to 13 s each on 16 vCPUs (AMD EPYC)."]}